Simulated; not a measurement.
{"property": "energy of a planar fault", "host": "TiN", "host_structure": "rock-salt", "fault": "coherent twin boundary through the cations on (1 1 1)", "series": ["The coherent twin boundary through the cations on (1 1 1) in rock-salt crystals", "Planar faults in rock-salt TiN"], "definition": "The energy is the excess over the perfect crystal, for each unit of the fault's area. The crystal is mirrored across the boundary.", "method": "r²SCAN, with plane waves and PAW, in a periodic cell of 28 atoms with no vacuum, and two boundaries in its 34 Å. The learned potential PET-MAD relaxed 4 shaken starts, and 4 in cells doubled in the plane. r²SCAN relaxed the ideal structure, the potential's lowest and a shake of the best, with the atoms and the cell's third vector free. No atom was added or removed. The plane waves faded out smoothly about a cutoff of 510 eV, with Gaussian smearing of 0.2 eV, and energies are taken to zero width. It was relaxed on 14×14×2 k-points, and its energy is on 27×27×3. The DFT code's search for lower electronic states ran on each final structure, and included magnetic ones. PBEsol, RPBE and LDA repeated it as single points on r²SCAN's structures, at 480, 480 and 480 eV. The structures were scaled by 0.993 for PBEsol, 1.010 for RPBE and 0.986 for LDA, which brings the pure host to that functional's own volume. There is no spin–orbit coupling, and no vibration or temperature. Neighbours are listed out to 2.58 Å, or to 1.22 times the nearest one's distance if that is more.", "known_errors": "Boundaries of this sort haven't been checked against measurements. Cells half as long again moved 14 faults' energies by 1.2 mJ/m² (0.5%) on average, and at most by 9 (2.5%). A search with about three times the starts changed none of 19 boundaries drawn at random. A metal's expansion is an estimate, corrected by the finer mesh's stress and a guessed stiffness, and can differ by 0.05 Å from its relaxed structure's.", "fault_energy_mJ_per_m2": {"r2SCAN": 437, "PBEsol": 396, "RPBE": 388, "LDA": 414}, "agreement": "The methods agree on the sign. They span 49, or 12% of their mean size.", "at_the_fault_r2SCAN": {"energy_for_each_cell_of_the_plane_meV": 211.5, "area_of_that_cell_ang2": 7.76, "on_the_coarser_mesh_mJ_per_m2": 429, "expansion_along_the_normal_ang": 0.09, "nearest_inequivalent_atoms": [{"element": "Ti", "height_ang": -4.94, "neighbours_ang": "3 N at 2.113, 3 N at 2.126", "bader_charge_e": 1.82}, {"element": "N", "height_ang": -3.7, "neighbours_ang": "3 Ti at 2.116, 3 Ti at 2.126", "bader_charge_e": -1.82}, {"element": "Ti", "height_ang": -2.48, "neighbours_ang": "3 N at 2.096, 3 N at 2.116", "bader_charge_e": 1.88}, {"element": "N", "height_ang": -1.29, "neighbours_ang": "3 Ti at 2.096, 3 Ti at 2.159", "bader_charge_e": -1.8}, {"element": "Ti", "height_ang": 0.0, "neighbours_ang": "6 N at 2.159", "bader_charge_e": 1.68}]}, "starts_on_the_coarser_mesh_r2SCAN": [{"start": "the ideal structure", "atoms": 28, "energy_mJ_per_m2": 429, "sideways_move_from_the_ideal_ang": 0.0, "ended": "as the one given"}, {"start": "the potential's lowest", "atoms": 28, "energy_mJ_per_m2": 429, "sideways_move_from_the_ideal_ang": 0.0}, {"start": "a shake of the best", "atoms": 28, "energy_mJ_per_m2": 429, "sideways_move_from_the_ideal_ang": 0.0}], "perfect_crystal_r2SCAN": {"space_group": "Fm-3m (225)", "unstrained_cell_to_which_the_indices_refer": {"a_ang": 4.232, "b_ang": 4.232, "c_ang": 4.232, "alpha": 90.0, "beta": 90.0, "gamma": 90.0}, "bulk_modulus_at_fixed_shape_and_sites_GPa": 296, "atoms": [{"element": "N", "neighbours_ang": "6 Ti at 2.116", "bader_charge_e": -1.83}, {"element": "Ti", "neighbours_ang": "6 N at 2.116", "bader_charge_e": 1.83}]}, "structure_r2SCAN": {"space_group": "P6_3/mmc (194)", "cell_ang": [[2.993, 0.0, 0.0], [1.496, 2.592, 0.0], [0.0, 0.0, 34.388]], "atoms_ang": ["N 0.000 0.000 -0.073", "Ti 1.496 0.864 1.156", "N 2.993 1.728 2.369", "Ti 0.000 0.000 3.584", "N 1.496 0.864 4.823", "Ti 2.993 1.728 6.044", "N 0.000 0.000 7.230", "Ti 1.496 0.864 8.524", "N 0.000 0.000 9.819", "Ti 2.993 1.728 11.005", "N 1.496 0.864 12.226", "Ti 0.000 0.000 13.464", "N 2.993 1.728 14.680", "Ti 1.496 0.864 15.893", "N 0.000 0.000 17.121", "Ti 2.993 1.728 18.349", "N 1.496 0.864 19.563", "Ti 0.000 0.000 20.778", "N 2.993 1.728 22.016", "Ti 1.496 0.864 23.237", "N 0.000 0.000 24.424", "Ti 2.993 1.728 25.718", "N 0.000 0.000 27.012", "Ti 1.496 0.864 28.199", "N 2.993 1.728 29.420", "Ti 0.000 0.000 30.658", "N 1.496 0.864 31.873", "Ti 2.993 1.728 33.087"]}, "run_times": ["r²SCAN relaxation of the perfect crystal, in the DFT code (2 atoms): 21 s on 8 vCPUs (AMD EPYC).", "a search of a boundary's structures on the learned potential PET-MAD (28 atoms): 35 s on 16 vCPUs (Intel Xeon).", "r²SCAN relaxation of a fault, with single points of it and of the perfect crystal, in the DFT code (28 atoms): 541 s on 16 vCPUs (AMD EPYC).", "PBEsol search for the perfect crystal's volume, in the DFT code (2 atoms): 8 s on 8 vCPUs (AMD EPYC).", "PBEsol single points on r²SCAN's structures, in the DFT code (28 atoms): 141 s on 16 vCPUs (AMD EPYC).", "RPBE search for the perfect crystal's volume, in the DFT code (2 atoms): 6 s on 8 vCPUs (AMD EPYC).", "RPBE single points on r²SCAN's structures, in the DFT code (28 atoms): 144 s on 16 vCPUs (AMD EPYC).", "LDA search for the perfect crystal's volume, in the DFT code (2 atoms): 5 s on 8 vCPUs (AMD EPYC).", "LDA single points on r²SCAN's structures, in the DFT code (28 atoms): 132 s on 16 vCPUs (AMD EPYC)."]}